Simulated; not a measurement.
{"material": "Fm-3m Al(111) on P-3m1 SnSe₂(0001)", "family": "metals on semiconductors and insulators", "design": {"substrate": "SnSe2", "film": "Al", "fit": 1}, "method": "One abrupt interface between two stoichiometric slabs in vacuum, at 0 K, with the film strained to the substrate. Indices are on the axes of each space group's standard setting. Each crystal was relaxed beforehand in r²SCAN+rVV10 in VASP. The learned potential PET-MAD ranked its faces and endings, and with D3 chose the arrangement, and but for magnetic metals and some other magnets set the film's thinning and inner displacements and each slab's far face, which DFT holds as they are. r²SCAN+rVV10 in our DFT code (PAW, 480 eV, dipole correction) relaxed up to 6 Å on each side of the interface, and the same atoms of each slab alone, for up to three pairs of endings. The values are those of the pair with the highest work of separation less the cost of its two cuts, which is the potential's less what the bare slabs gain in DFT. Band edges are those of the unstrained bulk crystals in HSE06, plus any spin–orbit shift from r²SCAN in VASP, lined up by the atoms' potentials in each slab's middle, and followed to the interface along any field there.", "check_against_measurements": {"summary": "The barriers were compared with published measurements on 249 pairs, whatever face was measured and with a pair's two barriers related by its measured gap, and were 0.45 eV off for electrons and 0.53 for holes (root mean square), with the largest misses on wide gaps. Their differences between two substrates under one metal beat predicting none, though for electrons only narrowly without the gaps of over 5 eV, but those between two metals on one substrate didn't: they were 0.44 eV off against 0.38, though 70% of those measured at 0.2 eV or more had the right sign. The works were compared with those of 62 pairs, mostly from liquid drops on ceramics or glass and then raised by 28% (the median by which the solid metals' calculated surface energies exceed their liquids' measured surface tensions), and were 0.76 J/m² too high on average, most of all on nitrides, SiC and diamond, and their differences were worse than predicting none (1.04 against 0.54 J/m²). The dipole is unchecked. Where two metals' barriers were calculated to differ by 0.65 eV or more, the measured difference was typically a third of that, so a ranking of metals is the calculation's, and may not hold in real contacts. The 25 electron barriers that were calculated at 0.6 eV or less, with 1.5 eV or more for holes, were 0.5 eV too low on average. About a fifth of the library was added after this comparison: most of its magnets, ordered alloys and semimetals, every crystal of over 24 atoms, and those with Pr, Nd or a noble gas. Eleven electron barriers with those metals, seven of them Cr's, were then 0.77 eV off, or 0.43 without Cr on BN, which was 2.2 eV too low. Three more were stopped unfinished.", "properties": {"electron barrier": {"bar": "missed, with an error in a change of substrate of 0.63 eV, against a bar of 0.40 and 1.31 for predicting no change", "least_change_taken_as_resolved": "0.65 eV"}, "hole barrier": {"bar": "missed, with an error in a change of substrate of 0.80 eV, against a bar of 0.40 and 1.71 for predicting no change", "least_change_taken_as_resolved": "0.8 eV"}}, "failed": {"a barrier's change between two metals on one substrate": "an error of 0.44 eV, against a bar of 0.40 and 0.38 for predicting no change", "work of separation": "an error in a change of 1.04 J/m², against a bar of 0.45 and 0.54 for predicting no change"}}, "known_limit": "Against measurements of liquid metals on crystals with a gap, this method's works of separation did worse than predicting no change. They are those of ideal, clean faces, and can be many times the measured ones, above all on diamond, SiC and nitrides.", "warnings": ["Nothing tests how far the two crystals would react in time, or whether this interface could be grown. Other faces, endings or oxygen contents can give very different values."], "caution": "Some of these results are doubtful; see the notes after them.", "substrate": {"formula": "SnSe2", "space_group": "P-3m1", "lattice_lengths_A": [3.835, 3.835, 6.22], "face": "(0001)", "cells_in_the_ending": 1, "outer_planes_before_relaxing": "Se, Sn at 1.6 Å", "on_the_relaxed_bare_face": "each element's outermost atom lies at a depth of 0.0 Å for Se and 1.6 Å for Sn", "hse06_gap_eV": 1.27, "r2scan_rvv10_gap_without_spin_orbit_coupling_eV": 0.89, "spin_orbit_coupling_included": true, "bare_ionisation_energy_eV": 6.45, "bare_electron_affinity_eV": 5.18}, "film": {"formula": "Al", "space_group": "Fm-3m", "lattice_lengths_A": [3.978, 3.978, 3.978], "face": "(111)", "cells_in_the_ending": 1, "outer_planes_before_relaxing": "Al, Al at 2.3 Å", "note": "The lattice lengths are the unstrained crystal's, and the bare levels the strained film's.", "bare_work_function_eV": 4.13}, "fit": "13 cells of Al(111) on 7 of SnSe₂(0001), with [13-4] along [5-4-10], in 89.1 Å² and 162 atoms; the film is strained by +0.0% and +0.0% in the plane and +0.1% along its normal", "values": {"electron_barrier_eV": 0.35, "hole_barrier_eV": 0.92, "work_of_separation_J_per_m2": 1.16, "shortest_distance_across_A": 2.38, "interface_dipole_eV": -1.4}, "standard_errors": {}, "definitions": {"electron_barrier_eV": "The substrate's conduction edge less the Fermi level.", "hole_barrier_eV": "The Fermi level less the substrate's valence edge.", "work_of_separation_J_per_m2": "The energy to part the interface into two relaxed slabs, with the film still strained.", "shortest_distance_across_A": "The shortest distance between an atom of the substrate and one of the film.", "interface_dipole_eV": "How far joining raises the film's levels against the substrate's, from where a common vacuum level puts them."}, "search": ["the learned potential PET-MAD, with D3's dispersion, relaxed 32 placings, and has a work of separation of 1.30 J/m² for this one", "SnSe₂ ends, before relaxing and in one cell of its face, in Se, Sn at 1.6 Å"], "other_endings": [], "bonding": "shortest distance across 2.38 Å (Al–Se, the film's atom first); contacts within 1.17 times their covalent radii and 0.7 Å of both atoms' shortest: Al–Se 21.3 per nm² at 2.38–2.63 Å", "structure": {"cell_A": [[-1.917, 9.962, 0.0], [-7.669, -6.642, 0.0], [0.0, 0.0, 50.4]], "symbols": "Se Sn Se Se Sn Se Se Sn Se Se Sn Se Se Sn Se Se Sn Se Se Sn Se Se Sn Se Se Sn Se Se Sn Se Se Sn Se Se Sn Se Se Sn Se Se Sn Se Se Sn Se Se Sn Se Se Sn Se Se Sn Se Se Sn Se Se Sn Se Se Sn Se Se Sn Se Se Sn Se Se Sn Se Se Sn Se Se Sn Se Se Sn Se Se Sn Se Al Al Al Al Al Al Al Al Al Al Al Al Al Al Al Al Al Al Al Al Al Al Al Al Al Al Al Al Al Al Al Al Al Al Al Al Al Al Al Al Al Al Al Al Al Al Al Al Al Al Al Al Al Al Al Al Al Al Al Al Al Al Al Al Al Al Al Al Al Al Al Al Al Al Al Al Al Al", "substrate_atoms": 84, "positions_from_the_learned_potential_A": [[-3.83, -2.21, 7.15], [-5.74, -3.32, 8.71], [-5.75, -1.1, 10.29], [-3.83, -2.21, 13.32], [-5.75, -3.32, 14.9], [-5.75, -1.11, 16.47], [-3.83, -2.21, 19.54], [-5.75, -3.32, 21.12], [-5.75, -1.11, 22.69], [-3.8, -2.2, 25.79], [-5.76, -3.4, 27.18], [-5.81, -1.24, 29.86], [-5.74, 1.11, 7.15], [-7.66, 0.0, 8.71], [-7.66, 2.22, 10.29], [-5.75, 1.11, 13.32], [-7.67, 0.0, 14.9], [-7.67, 2.21, 16.47], [-5.75, 1.11, 19.54], [-7.67, 0.0, 21.12], [-7.67, 2.21, 22.69], [-5.77, 1.08, 25.5], [-7.59, 0.05, 27.18], [-7.6, 2.42, 29.84], [-1.91, 1.11, 7.15], [-3.83, 0.0, 8.71], [-3.83, 2.22, 10.29], [-1.92, 1.11, 13.32], [-3.83, 0.0, 14.9], [-3.83, 2.21, 16.47], [-1.92, 1.11, 19.54], [-3.83, 0.0, 21.12], [-3.83, 2.21, 22.69], [-1.94, 1.08, 25.8], [-3.9, 0.02, 27.31], [-4.02, 2.2, 29.84], [-3.83, 4.43, 7.15], [-5.74, 3.32, 8.71], [-5.75, 5.54, 10.29], [-3.83, 4.43, 13.32], [-5.75, 3.32, 14.9], [-5.75, 5.53, 16.47], [-3.83, 4.43, 19.54], [-5.75, 3.32, 21.12], [-5.75, 5.53, 22.69], [-3.81, 4.45, 25.5], [-5.76, 3.33, 26.94], [-5.62, 5.41, 29.84], [-7.66, 4.43, 7.15], [-9.58, 3.32, 8.71], [-7.66, -4.42, 10.29], [-7.67, 4.43, 13.32], [0.0, 0.0, 14.9], [-7.67, -4.43, 16.47], [-7.67, 4.43, 19.54], [0.0, 0.0, 21.12], [-7.67, -4.43, 22.69], [-7.7, 4.47, 25.5], [-7.63, -6.58, 27.31], [-7.76, -4.27, 29.85], [-7.66, -2.21, 7.15], [-1.91, 3.32, 8.71], [-1.91, 5.54, 10.29], [-7.67, -2.21, 13.32], [-1.92, 3.32, 14.9], [-1.92, 5.53, 16.47], [-7.67, -2.21, 19.54], [-1.92, 3.32, 21.12], [-1.92, 5.53, 22.69], [-7.68, -2.21, 25.71], [-2.0, 3.38, 27.18], [-1.74, 5.57, 29.85], [-1.91, 7.75, 7.15], [-3.83, 6.64, 8.71], [-1.91, -1.1, 10.29], [-1.92, 7.75, 13.32], [-3.83, 6.64, 14.9], [-1.92, -1.11, 16.47], [-1.92, 7.75, 19.54], [-3.83, 6.64, 21.12], [-1.92, -1.11, 22.69], [-1.95, 7.79, 25.8], [-3.82, 6.6, 27.32], [-1.92, -1.09, 29.24], [-6.05, 0.11, 43.25], [-4.57, 0.79, 40.94], [-5.9, 1.73, 38.64], [-6.04, 0.12, 36.34], [-4.58, 0.85, 34.06], [-5.87, 1.69, 31.52], [-7.67, -2.19, 43.25], [-6.19, -1.51, 40.94], [-7.52, -0.57, 38.64], [-7.67, -2.18, 36.34], [-6.2, -1.5, 34.02], [-7.56, -0.59, 31.61], [-4.87, -2.45, 43.25], [-3.39, -1.76, 40.94], [-4.72, -0.82, 38.64], [-4.86, -2.44, 36.34], [-3.38, -1.74, 34.15], [-4.6, -0.79, 31.9], [-1.62, 2.15, 43.25], [-7.81, -3.8, 40.94], [-1.47, 3.78, 38.64], [-1.62, 2.16, 36.34], [-7.8, -3.8, 34.01], [-1.43, 3.75, 31.61], [-6.49, -4.75, 43.25], [-5.01, -4.06, 40.94], [-6.34, -3.12, 38.64], [-6.49, -4.74, 36.34], [-5.03, -4.07, 33.99], [-6.34, -3.09, 31.6], [-5.6, 4.96, 43.25], [-4.12, 5.65, 40.94], [-5.45, 6.59, 38.64], [-5.6, 4.97, 36.34], [-4.17, 5.61, 34.06], [-5.42, 6.71, 31.87], [-3.24, -0.15, 43.25], [-1.77, 0.54, 40.94], [-3.09, 1.48, 38.64], [-3.24, -0.14, 36.34], [-1.75, 0.52, 34.16], [-2.99, 1.38, 31.87], [-2.36, 9.56, 43.25], [-8.55, 3.6, 40.94], [-0.29, 1.22, 38.64], [-2.36, 9.57, 36.34], [-8.49, 3.59, 34.06], [-0.31, 1.1, 31.9], [-7.23, 2.66, 43.25], [-5.75, 3.35, 40.94], [-7.08, 4.29, 38.64], [-7.22, 2.67, 36.34], [-5.75, 3.35, 33.83], [-7.12, 4.28, 31.51], [-4.42, 2.41, 43.25], [-2.94, 3.09, 40.94], [-4.27, 4.03, 38.64], [-4.42, 2.41, 36.34], [-2.95, 3.12, 33.99], [-4.25, 4.06, 31.51], [-3.98, 7.26, 43.25], [-2.5, 7.95, 40.94], [-1.91, -1.08, 38.64], [-3.98, 7.27, 36.34], [-2.53, 7.95, 34.16], [-1.91, -1.09, 31.62], [-8.85, 0.36, 43.25], [-7.37, 1.05, 40.94], [-8.7, 1.99, 38.64], [-8.85, 0.37, 36.34], [-7.35, 1.04, 33.99], [-8.82, 1.94, 31.88], [-2.8, 4.71, 43.25], [-1.32, 5.39, 40.94], [-2.65, 6.33, 38.64], [-2.8, 4.71, 36.34], [-1.33, 5.39, 34.02], [-2.74, 6.4, 31.9]], "relaxed_positions_A": [[-3.83, -2.21, 7.15], [-5.74, -3.32, 8.71], [-5.75, -1.1, 10.29], [-3.83, -2.21, 13.32], [-5.75, -3.32, 14.9], [-5.75, -1.11, 16.47], [-3.83, -2.21, 19.54], [-5.75, -3.32, 21.12], [-5.75, -1.11, 22.69], [-3.79, -2.19, 25.78], [-5.76, -3.41, 27.14], [-5.83, -1.2, 29.92], [-5.74, 1.11, 7.15], [-7.66, 0.0, 8.71], [-7.66, 2.22, 10.29], [-5.75, 1.11, 13.32], [-7.67, 0.0, 14.9], [-7.67, 2.21, 16.47], [-5.75, 1.11, 19.54], [-7.67, 0.0, 21.12], [-7.67, 2.21, 22.69], [-5.76, 1.08, 25.47], [-7.59, 0.04, 27.14], [-7.59, 2.4, 29.92], [-1.91, 1.11, 7.15], [-3.83, 0.0, 8.71], [-3.83, 2.22, 10.29], [-1.92, 1.11, 13.32], [-3.83, 0.0, 14.9], [-3.83, 2.21, 16.47], [-1.92, 1.11, 19.54], [-3.83, 0.0, 21.12], [-3.83, 2.21, 22.69], [-1.94, 1.07, 25.79], [-3.92, 0.03, 27.31], [-4.04, 2.24, 29.9], [-3.83, 4.43, 7.15], [-5.74, 3.32, 8.71], [-5.75, 5.54, 10.29], [-3.83, 4.43, 13.32], [-5.75, 3.32, 14.9], [-5.75, 5.53, 16.47], [-3.83, 4.43, 19.54], [-5.75, 3.32, 21.12], [-5.75, 5.53, 22.69], [-3.81, 4.45, 25.49], [-5.77, 3.32, 26.92], [-5.66, 5.39, 29.92], [-7.66, 4.43, 7.15], [-9.58, 3.32, 8.71], [-7.66, -4.42, 10.29], [-7.67, 4.43, 13.32], [0.0, 0.0, 14.9], [-7.67, -4.43, 16.47], [-7.67, 4.43, 19.54], [0.0, 0.0, 21.12], [-7.67, -4.43, 22.69], [-7.71, 4.45, 25.46], [-7.62, -6.57, 27.3], [-7.72, -4.25, 29.91], [-7.66, -2.21, 7.15], [-1.91, 3.32, 8.71], [-1.91, 5.54, 10.29], [-7.67, -2.21, 13.32], [-1.92, 3.32, 14.9], [-1.92, 5.53, 16.47], [-7.67, -2.21, 19.54], [-1.92, 3.32, 21.12], [-1.92, 5.53, 22.69], [-7.68, -2.21, 25.66], [-1.99, 3.38, 27.16], [-1.77, 5.56, 29.92], [-1.91, 7.75, 7.15], [-3.83, 6.64, 8.71], [-1.91, -1.1, 10.29], [-1.92, 7.75, 13.32], [-3.83, 6.64, 14.9], [-1.92, -1.11, 16.47], [-1.92, 7.75, 19.54], [-3.83, 6.64, 21.12], [-1.92, -1.11, 22.69], [-1.96, 7.79, 25.79], [-3.83, 6.58, 27.31], [-1.89, -1.09, 29.24], [-6.02, 0.08, 43.3], [-4.54, 0.76, 40.98], [-5.87, 1.7, 38.68], [-6.02, 0.09, 36.38], [-4.56, 0.83, 34.1], [-5.88, 1.7, 31.6], [-7.64, -2.22, 43.3], [-6.16, -1.54, 40.98], [-7.49, -0.6, 38.68], [-7.64, -2.21, 36.38], [-6.17, -1.51, 34.07], [-7.55, -0.6, 31.68], [-4.84, -2.48, 43.3], [-3.36, -1.79, 40.98], [-4.69, -0.85, 38.68], [-4.84, -2.47, 36.38], [-3.35, -1.77, 34.17], [-4.6, -0.8, 31.95], [-1.6, 2.12, 43.3], [-7.79, -3.84, 40.98], [-1.45, 3.75, 38.68], [-1.59, 2.13, 36.38], [-7.8, -3.82, 34.06], [-1.43, 3.74, 31.67], [-6.46, -4.78, 43.3], [-4.98, -4.09, 40.98], [-6.31, -3.15, 38.68], [-6.46, -4.77, 36.38], [-5.02, -4.08, 34.02], [-6.33, -3.07, 31.68], [-5.58, 4.93, 43.3], [-4.1, 5.62, 40.98], [-5.43, 6.56, 38.68], [-5.58, 4.94, 36.38], [-4.14, 5.6, 34.09], [-5.41, 6.7, 31.91], [-3.22, -0.18, 43.3], [-1.74, 0.51, 40.98], [-3.07, 1.45, 38.68], [-3.22, -0.17, 36.38], [-1.76, 0.5, 34.17], [-3.02, 1.38, 31.89], [-2.33, 9.53, 43.3], [-8.52, 3.57, 40.98], [-0.27, 1.19, 38.68], [-2.33, 9.54, 36.38], [-8.5, 3.59, 34.08], [-0.33, 1.12, 31.94], [-7.2, 2.63, 43.3], [-5.72, 3.32, 40.98], [-7.05, 4.26, 38.68], [-7.2, 2.64, 36.38], [-5.74, 3.33, 33.91], [-7.12, 4.27, 31.62], [-4.4, 2.38, 43.3], [-2.92, 3.06, 40.98], [-4.25, 4.0, 38.68], [-4.4, 2.38, 36.38], [-2.93, 3.1, 34.01], [-4.27, 4.06, 31.6], [-3.96, 7.23, 43.3], [-2.48, 7.92, 40.98], [-1.89, -1.11, 38.68], [-3.95, 7.24, 36.38], [-2.51, 7.94, 34.18], [-1.92, -1.07, 31.61], [-8.82, 0.33, 43.3], [-7.34, 1.02, 40.98], [-8.67, 1.96, 38.68], [-8.82, 0.34, 36.38], [-7.34, 1.03, 34.0], [-8.83, 1.98, 31.92], [-2.78, 4.68, 43.3], [-1.3, 5.36, 40.98], [-2.63, 6.3, 38.68], [-2.77, 4.68, 36.38], [-1.31, 5.37, 34.06], [-2.73, 6.41, 31.94]], "largest_force_eV_per_A": 0.014}, "notes_on_the_results": {"warnings": ["The crystals have begun to react or mix, and the values include that. These atoms have lost at least half of their shortest bonds to their own crystal, and are bonded to the other: 3 Se of SnSe₂ (from Sn to Al)."]}, "run_times": ["structure search with the learned potential PET-MAD and D3 (162 atoms): 404 s on 16 vCPUs (AMD EPYC).", "r²SCAN+rVV10 potentials and edges of a bulk crystal in our DFT code (3 atoms): 5 s on 16 vCPUs (Intel Xeon).", "HSE06 band edges of a bulk crystal in our DFT code (3 atoms): 6 s on 16 vCPUs (AMD EPYC).", "r²SCAN+rVV10 relaxation of a slab in our DFT code, 3 runs (78 to 162 atoms): 26 to 565 s each on 16 vCPUs (AMD EPYC, Intel Xeon).", "r²SCAN+rVV10 single point of a slab in our DFT code, 3 runs (78 to 162 atoms): 21 to 490 s each on 16 vCPUs (AMD EPYC, Intel Xeon)."]}